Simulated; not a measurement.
{"series": "Adsorption of the compounds SiX4 on bare Cu₂O(111)", "what_changes": "the ligands", "about": "These values are gathered from the members' own records, and the series may have further members that aren't given here. A pair of members is compared in the methods that have both. The methods disagree on it if two put it in opposite orders, each by more than any stated margin, and it's otherwise too close to tell if one is within that margin. Signs are counted likewise. A percentage is null where the mean size is within the margin. Agreement between methods doesn't show that they're right.", "quantities": [{"quantity": "adsorption energy, in eV", "methods_and_checks": ["Plane-wave PAW DFT, with one adsorbate in a periodic slab's cell. A learned potential proposed the poses, r²SCAN+rVV10 relaxed the best, and the other functionals took its lowest structure, which they relaxed again on metals and left as it was elsewhere, so another form may be lower in them. Each value is for the lowest structure found in which the adsorbate stays whole, counted from the clean slab and the free adsorbate, and is negative for binding. A member that reacted in every start, or in effect in its lowest structure, is missing. Reactions weren't searched for and no barrier was calculated, so a member with no remark on a lower product may be only metastable too. Members can also differ in their cell, as each one's coverage shows, and unlike surfaces in their slab's thickness and in how fully they're ended."], "members": [{"member": "SiH4", "note": "0.8 per nm²; H bonded to the surface's Cu at 1.54 Å; counted from a metastable form of the clean slab; its class is unchecked against measurements; its own record has a doubt. ", "r²SCAN+rVV10": -0.82, "rev-vdW-DF2": -0.68, "RPBE-D3": -0.85, "HSE06-D3": -0.9, "ωB97M-V": -0.79}, {"member": "SiF4", "note": "0.8 per nm²; Si bonded to the surface's O at 1.69 Å; counted from a metastable form of the clean slab; its class is unchecked against measurements; its own record has a doubt", "r²SCAN+rVV10": -0.92, "rev-vdW-DF2": -0.61, "RPBE-D3": -0.53, "HSE06-D3": -1.08, "ωB97M-V": -1.33}, {"member": "SiCl4", "note": "0.8 per nm²; Si bonded to the surface's O at 1.62 Å, with 1 Cu–O bond of the slab opened; counted from a metastable form of the clean slab; its class is unchecked against measurements; its own record has a doubt. ", "r²SCAN+rVV10": -1.05, "rev-vdW-DF2": -0.87, "RPBE-D3": -0.98, "HSE06-D3": -0.79, "ωB97M-V": -0.27}, {"member": "SiMe4", "note": "0.8 per nm²; C bonded to the surface's Cu at 2.19 Å; counted from another form of the clean slab, 0.11 eV below its first in r²SCAN+rVV10; its class is unchecked against measurements", "r²SCAN+rVV10": -0.81, "rev-vdW-DF2": -0.61, "RPBE-D3": -0.91, "HSE06-D3": -1.01, "ωB97M-V": -0.89}, {"member": "Si(OEt)4", "note": "0.8 per nm²; O bonded to the surface's Cu at 1.89 Å; counted from another form of the clean slab, 0.12 eV below its first in r²SCAN+rVV10; its class is unchecked against measurements", "r²SCAN+rVV10": -2.27, "rev-vdW-DF2": -1.74, "RPBE-D3": -2.23, "HSE06-D3": -2.61, "ωB97M-V": -2.68}], "agreement": {"margin": 0.05, "all methods": {"on_each_member's_sign": {"agree": 5, "disagree": 0}, "on_each_pair's_order": {"agree": 4, "disagree": 6}}, "rev-vdW-DF2 against r²SCAN+rVV10": {"on_each_member's_sign": {"agree": 5, "disagree": 0}, "on_each_pair's_order": {"agree": 7, "disagree": 1, "too_close_to_tell": 2}, "mean_difference": 0.272, "mean_absolute_difference_as_percent_of_the_mean_size": 23.2, "mean_absolute_difference_in_changes_between_members_as_percent_of_their_mean_size": 28.9}, "RPBE-D3 against r²SCAN+rVV10": {"on_each_member's_sign": {"agree": 5, "disagree": 0}, "on_each_pair's_order": {"agree": 7, "disagree": 2, "too_close_to_tell": 1}, "mean_difference": 0.074, "mean_absolute_difference_as_percent_of_the_mean_size": 10.7, "mean_absolute_difference_in_changes_between_members_as_percent_of_their_mean_size": 34.3}, "HSE06-D3 against r²SCAN+rVV10": {"on_each_member's_sign": {"agree": 5, "disagree": 0}, "on_each_pair's_order": {"agree": 6, "disagree": 3, "too_close_to_tell": 1}, "mean_difference": -0.104, "mean_absolute_difference_as_percent_of_the_mean_size": 17.7, "mean_absolute_difference_in_changes_between_members_as_percent_of_their_mean_size": 41.9}, "ωB97M-V against r²SCAN+rVV10": {"on_each_member's_sign": {"agree": 5, "disagree": 0}, "on_each_pair's_order": {"agree": 6, "disagree": 3, "too_close_to_tell": 1}, "mean_difference": -0.018, "mean_absolute_difference_as_percent_of_the_mean_size": 29.1, "mean_absolute_difference_in_changes_between_members_as_percent_of_their_mean_size": 89.5}}}]}